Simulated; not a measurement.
{"property": "local vibrational modes of a defect", "host": "β-Si₃N₄", "formula": "Si3N4", "defect": "an interstitial Si", "symbol": "Si_i", "charge": "+1", "space_group_of_the_host": "P6_3/m", "series": ["Local modes of an interstitial atom in β-Si₃N₄", "Local modes of Si_i in β-Si₃N₄, by charge", "Local modes of Si_i(+1) across hosts"], "method": "Every value is calculated by DFT, and not measured, in the plane-wave PAW program VASP 6.6.1, and is in the meta-GGA r²SCAN unless it's under another method's name. The cell has 84 sites, on the lattice of r²SCAN in our DFT code, with one mean-value k-point, a cutoff of 500 eV and the PAW files N_GW_new and Si. Its charge has a uniform background, and its forces no correction for that. Each run began with a rough one in PBEsol, from neutral atoms, whose mismatch in charge can set off a BRMIX warning there. The form and spin that it starts from were the lowest at this charge in HSE06, in a search of many sites, shapes and spins in our DFT code, in which this charge is stable for some Fermi levels. That leaves out states whose carrier spreads into the host's bands. Such a search misses a lower form in about 4% of cases. r²SCAN relaxed that start, and moved the light atom (Si#1) by ±0.02 Å along three axes. The other force constants began as the perfect supercell's in r²SCAN, with guessed springs for new bonds. Those that a local mode needs were then calculated, by further moves along it, until at least 95% of it lay along calculated moves. That analysis is by our own code. To compare methods, the screened hybrid HSE06 and the GGAs PBEsol and RPBE were each set to relax the defect in that cell, and to move one light atom there along its stiffest axis. All keep that one lattice. Each method's own would change its values. There is no dispersion term, spin–orbit coupling, temperature or zero-point expansion of the lattice.", "lab_check": "For modes of heavier atoms, r²SCAN passed a check against 45 measured lines in semiconductors, with none in an oxide. It found no mode for one. Its harmonic values of the rest were 2.0% off on average and 9% at worst, and its changes between defects in one host were 8% off, with the right sign in 269 of the 270 that were over 3%. HSE06 was about 2% off, and PBEsol and RPBE 3 to 4% too low. Over both H and heavier atoms, 45 isotope shifts were 4.6% off. Most of the measured lines were read in abstracts, reviews and tables, and no mode in a gap of the host's bands was among them.", "known_error": "In 95 defects in oxides, nitrides and other crystals with wide gaps, a cell of about twice this size changed local modes by 0.5% on average and 2.6% at most, but for one that relaxed otherwise. A 2×2×2 k-mesh changed those of about 120 defects by 0.2% on average and 3% at most. Harder PAW files at 950 eV changed 115 defects' modes by 0.5% on average and 7% at most. Moving every atom changed three defects' by at most 0.2%. A mode near a band's edge can count as local in one cell and not in another, and one can be missed if it's weakly localised, above all in a gap, or if it lies mostly on a displaced neighbour. Under 1,000 cm⁻¹ HSE06's values, which come from its forces, are now and then rough. ", "definitions": "A local mode here lies outside the perfect crystal's phonon bands (over 1% above their top, or in a gap and 2.5% clear of them), and has at least 30% of its kinetic energy on the light atoms and their neighbours. The defect's other atoms may have modes of their own, which are given apart, and only where they were calculated and lie over 2% above the bands. The point group is that of the atoms within about 3 Å of the defect, to 0.05 Å. Modes that it makes degenerate are given as one, at their mean, since the cell's shape and its k-points can split them, and can lower the point group too. Wavenumbers are harmonic unless they're called anharmonic, and are for each element's commonest isotope. Whether a mode shows in infrared absorption or Raman scattering isn't calculated. A light atom's force constants and own wavenumbers are with every other atom held, along its three principal axes, and aren't lines of a spectrum. Its quartiles are those of the wavenumbers among which its kinetic energy along that axis is shared once all atoms move. Inside the host's bands these are rough, since they rest mostly on the perfect crystal's force constants, and are no sharp lines. A small v is a vacancy.", "notes": ["In its shape's description a list of an atom's neighbours stops at twelve, so more can lie within its range of lengths."], "structure_in_r²SCAN": {"shape": "One Si lies between the sites, with 6 N at 2.52 to 2.54 Å and 6 Si at 2.84 to 2.85 Å.", "point_group": "S6", "atoms_Å": {"Si#1": "0.000 0.000 0.000", "N#2": "-2.411 0.186 0.700", "N#3": "-1.037 2.186 -0.707", "N#4": "1.384 1.998 0.701", "N#5": "-1.371 -2.008 -0.708", "N#6": "1.052 -2.199 0.702", "N#7": "2.429 -0.197 -0.708", "Si#8": "-2.481 1.166 -0.750", "Si#9": "-0.222 2.735 0.742", "Si#10": "-2.251 -1.575 0.741", "Si#11": "2.264 1.563 -0.748", "Si#12": "0.236 -2.744 -0.748", "Si#13": "2.493 -1.176 0.741"}, "largest_force_left_eV/Å": 0.009}, "electrons_in_r²SCAN": {"net_spin_μB": 1, "moments_in_the_atoms'_spheres_μB": {"Si#1": 0.26}, "least_gap_within_one_spin_at_the_k_point_eV": 2.14, "energies_of_other_net_spins_above_it_unrelaxed_eV": {"3 μB": 3.32}}, "top_of_the_host's_phonon_bands_in_r²SCAN": "1121 cm⁻¹, from the force constants of a perfect cell of 168 sites. Those lack the long-range field of the longest longitudinal optical waves, which may lie higher, or in a gap. Without that field a gap among the optical bands can also close, and a mode in it then isn't listed.", "local_modes": "In r²SCAN none was found about Si#1, whose motion is shared among the host's own modes, or only weakly localised.", "light_atoms_in_r²SCAN": [{"atom": "Si#1", "neighbours_Å": {"N#2": 2.517, "N#3": 2.521, "N#4": 2.529, "N#5": 2.532, "N#6": 2.537, "N#7": 2.538, "Si#8": 2.842, "Si#9": 2.843, "Si#10": 2.846, "Si#11": 2.851, "Si#12": 2.853, "Si#13": 2.854}, "principal_axes": [{"axis": "-0.28 -0.96 0.00", "force_constant_eV/Å²": 4.5, "own_wavenumber_cm⁻¹": 209, "quartiles_cm⁻¹": [140, 140, 140]}, {"axis": "-0.96 0.28 0.00", "force_constant_eV/Å²": 4.43, "own_wavenumber_cm⁻¹": 208, "quartiles_cm⁻¹": [140, 140, 140]}, {"axis": "0.00 0.00 1.00", "force_constant_eV/Å²": 1.24, "own_wavenumber_cm⁻¹": 110, "quartiles_cm⁻¹": [80, 80, 80]}]}], "own_wavenumber_of_Si#1_along_its_stiffest_axis": {"by_method_cm⁻¹": {"r²SCAN": 209, "HSE06": 217, "PBEsol": 219, "RPBE": 220, "r²SCAN on a shifted 2×2×2 k-mesh": 209}, "methods'_range_as_%_of_their_mean": 5.0}, "bonds_by_method_Å": {"mean from Si#1 to N#2, N#3, N#4, N#5, N#6 and N#7": {"r²SCAN": 2.529, "HSE06": 2.52, "PBEsol": 2.526, "RPBE": 2.531, "r²SCAN on a shifted 2×2×2 k-mesh": 2.529}}, "host_crystal": {"primitive_cell_Å": ["0.0000 0.0000 -2.9061", "3.8027 -6.5865 0.0000", "-7.6055 0.0000 0.0000"], "supercell_matrices": {"84 sites": [[2, 1, 0], [2, -1, -1], [-2, 0, -1]]}}, "run_times": ["r²SCAN relaxation, force constants and local modes, in VASP, in the small cell (85 atoms): 1,063 s on 16 vCPUs (AMD EPYC).", "HSE06 relaxation and displacements, in VASP, in the small cell (85 atoms): 653 s on 32 vCPUs (AMD EPYC).", "PBEsol relaxation and displacements, in VASP, in the small cell (85 atoms): 180 s on 16 vCPUs (Intel Xeon).", "RPBE relaxation and displacements, in VASP, in the small cell (85 atoms): 364 s on 16 vCPUs (AMD EPYC).", "r²SCAN relaxation and displacements, in VASP, in the small cell, on a 2×2×2 k-mesh (85 atoms): 1,029 s on 16 vCPUs (AMD EPYC).", "r²SCAN single point at another spin, in VASP, in the small cell (85 atoms): 204 s on 16 vCPUs (AMD EPYC)."]}